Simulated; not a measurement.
{"material": "amorphous Ge₁₆Sb₁₃Te₃₆.₉Se₃₄.₁", "family": "chalcogenide glasses", "design": {"Ge": 16, "As": 0, "Sb": 13, "Si": 0, "Ga": 0, "chalcogens": {"Te": 52, "Se": 48}}, "nominal_atomic_percent": {"Ge": 16, "Sb": 13, "Te": 36.92, "Se": 34.08}, "method": "One small cell of this glass, which a learned potential quenched from the melt. r²SCAN-D3 in the DFT code relaxed the atoms without spin, in a cell whose volume the potential had set, and HSE06 was run on the result. A gap lies between a cell's highest filled and lowest empty levels at Γ. The gap without tail states leaves about four orbitals per hundred atoms out of each band. The formation energy is from the elements' crystals, with no correction. The quench is many orders of magnitude faster than any real melt's, and the glass has no hydrogen or pores, so a deposited film may be denser or lighter. This composition may crystallise or unmix when it is really melted. In tests r²SCAN-D3 lowered the potential's resting cells by 20 to 75 meV/atom, so the potential's structures are approximate.", "check_against_measurements": "None of these values has been checked against measurements.", "atoms_in_the_cell": {"Ge": 13, "Sb": 10, "Se": 27, "Te": 29}, "shows_crystalline_order": false, "formation_energy_ev_per_atom": -0.084, "r2scan_gap_ev": 0.868, "r2scan_gap_without_tail_states_ev": 1.337, "hse06_gap_ev": 1.232, "hse06_gap_without_tail_states_ev": 1.762, "relaxation": {"converged": true, "steps": 14, "energy_change_ev": -1.676, "largest_force_left_ev_per_angstrom": 0.052}, "structure_from_the_learned_potential": {"cubic_cell_side_angstrom": 13.866, "positions_angstrom": {"Ge": [[9.018, 11.286, 11.151], [7.171, 0.528, 10.875], [9.121, 3.396, 3.495], [13.205, 2.559, 12.076], [5.282, 5.544, 13.34], [9.747, 9.261, 0.276], [9.589, 13.771, 4.798], [11.97, 4.715, 5.193], [6.795, 11.985, 4.51], [8.346, 5.935, 1.594], [2.365, 9.709, 9.87], [6.081, 8.355, 4.979], [4.785, 7.186, 10.63]], "Sb": [[9.489, 3.399, 10.973], [11.191, 9.873, 6.434], [1.471, 2.097, 8.639], [7.009, 6.167, 7.446], [0.275, 11.793, 7.531], [4.087, 12.948, 9.679], [0.334, 7.88, 5.928], [13.818, 6.702, 1.564], [13.77, 5.945, 11.445], [8.962, 7.726, 11.101]], "Se": [[2.582, 10.505, 7.604], [12.03, 7.054, 4.658], [10.367, 4.711, 1.95], [9.613, 1.168, 2.771], [4.06, 2.626, 8.577], [13.302, 10.754, 5.169], [5.233, 4.908, 10.921], [13.453, 0.927, 13.801], [11.462, 0.294, 6.198], [5.506, 10.514, 5.866], [7.732, 2.299, 9.376], [4.048, 10.79, 11.151], [10.214, 9.727, 9.868], [1.455, 6.748, 13.33], [12.184, 4.503, 12.971], [7.431, 12.328, 9.692], [2.615, 7.351, 9.655], [4.929, 0.613, 11.626], [8.235, 7.604, 5.645], [9.761, 3.911, 5.705], [7.852, 10.186, 12.941], [10.936, 7.652, 12.923], [8.835, 8.207, 2.244], [4.895, 7.969, 12.839], [12.845, 8.52, 8.07], [7.813, 5.608, 13.18], [2.007, 6.553, 3.151]], "Te": [[3.162, 12.085, 2.459], [13.064, 3.43, 3.153], [1.622, 3.608, 11.192], [1.891, 2.944, 3.681], [11.715, 1.771, 10.031], [12.841, 4.285, 7.623], [1.052, 0.251, 5.956], [10.75, 13.104, 11.978], [9.285, 11.248, 4.024], [2.703, 3.352, 1.054], [7.309, 0.23, 5.977], [2.144, 0.805, 0.168], [0.045, 10.035, 11.071], [2.915, 9.068, 2.814], [1.383, 5.247, 6.776], [11.291, 11.283, 0.866], [6.771, 4.456, 3.07], [1.256, 10.929, 13.391], [5.793, 12.581, 2.15], [10.886, 12.323, 7.956], [4.456, 2.588, 6.077], [1.303, 13.561, 10.181], [9.998, 5.722, 9.338], [6.481, 8.454, 9.076], [8.633, 0.672, 13.05], [4.567, 6.492, 6.025], [3.807, 13.744, 5.895], [5.594, 8.399, 2.43], [13.603, 9.767, 1.588]]}}, "structure_relaxed_by_dft": {"cubic_cell_side_angstrom": 13.866, "positions_angstrom": {"Ge": [[8.86, 11.331, 11.416], [7.072, 0.747, 10.856], [9.109, 3.313, 3.254], [13.188, 2.603, 11.92], [5.174, 5.58, 13.364], [9.856, 9.195, 0.309], [9.563, 13.765, 4.876], [12.032, 4.742, 4.908], [6.887, 11.895, 4.518], [8.48, 5.876, 1.379], [2.295, 9.738, 9.935], [6.017, 8.325, 4.916], [4.83, 7.309, 10.719]], "Sb": [[9.604, 3.604, 10.858], [11.158, 9.883, 6.679], [1.566, 2.097, 8.592], [6.922, 6.293, 7.596], [0.355, 11.799, 7.535], [4.021, 12.958, 9.626], [0.4, 7.887, 5.959], [13.725, 6.532, 1.616], [0.248, 6.038, 11.384], [8.953, 7.699, 11.119]], "Se": [[2.645, 10.533, 7.705], [12.073, 7.135, 4.687], [10.347, 4.388, 1.544], [9.637, 1.042, 2.778], [4.183, 2.431, 8.577], [13.117, 10.747, 5.213], [5.224, 5.02, 10.869], [13.112, 1.067, 13.713], [11.483, 0.268, 6.241], [5.457, 10.506, 5.785], [7.819, 2.376, 9.279], [3.97, 10.874, 11.221], [10.243, 9.949, 10.101], [1.572, 6.594, 13.52], [12.2, 4.624, 12.648], [7.372, 12.421, 9.899], [2.658, 7.397, 9.725], [4.785, 0.791, 11.5], [8.161, 7.591, 5.72], [9.821, 3.973, 5.405], [7.827, 9.984, 13.103], [10.963, 7.561, 12.928], [9.044, 8.067, 2.276], [4.77, 8.033, 12.916], [12.945, 8.567, 8.191], [7.697, 5.686, 13.042], [1.809, 6.533, 3.26]], "Te": [[3.462, 12.052, 2.371], [13.097, 3.566, 2.805], [1.711, 3.478, 11.271], [1.768, 3.058, 3.889], [11.679, 1.882, 9.911], [12.826, 3.957, 7.197], [1.22, 0.171, 5.902], [10.32, 13.186, 12.533], [9.407, 11.252, 4.154], [2.71, 2.647, 1.351], [7.244, 0.112, 6.1], [1.625, 0.23, 0.552], [13.863, 10.056, 11.11], [3.007, 8.982, 2.768], [1.301, 5.35, 7.046], [11.494, 11.206, 0.723], [6.818, 4.501, 2.869], [1.519, 10.667, 13.435], [6.125, 12.392, 2.074], [10.81, 12.414, 8.048], [4.397, 2.875, 6.079], [1.308, 13.605, 10.177], [10.069, 5.876, 9.181], [6.452, 8.629, 9.145], [8.196, 0.948, 13.176], [4.451, 6.639, 6.067], [4.062, 0.211, 5.406], [5.642, 8.343, 2.331], [13.766, 9.707, 1.61]]}}, "run_times": ["a learned potential's quench at 0.5 K/ps in LAMMPS, 4 melts to a run, 4 runs (399 to 401 atoms): 4,295 to 4,703 s each on 4 vCPUs (Intel Xeon).", "a learned potential's quench of 6 small cells in LAMMPS (79 atoms): 148 s on 4 vCPUs (Intel Xeon).", "r²SCAN-D3 relaxation, 6 runs (76 to 80 atoms): 156 to 1,074 s each on 16 vCPUs (AMD EPYC, Intel Xeon).", "r²SCAN-D3 single point, 6 runs (76 to 80 atoms): 9 to 29 s each on 16 vCPUs (AMD EPYC, Intel Xeon).", "HSE06 single point, 6 runs (76 to 80 atoms): 31 to 71 s each on 16 vCPUs (AMD EPYC, Intel Xeon)."]}